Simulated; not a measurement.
{"material": "F-43m BAs(110) on R3m BaTiO₃(11-20)", "family": "junctions of semiconductors and insulators", "design": {"substrate": "BaTiO3 R3m", "film": "BAs", "fit": 1}, "method": "One abrupt interface between two stoichiometric slabs in vacuum, at 0 K, with the film strained to the substrate. Indices are on the axes of each space group's standard setting. Each crystal was relaxed beforehand in r²SCAN+rVV10 in VASP. The learned potential PET-MAD ranked its faces and endings, and with D3 chose the arrangement, and but for magnetic metals and some other magnets set the film's thinning and inner displacements and each slab's far face, which DFT holds as they are. r²SCAN+rVV10 in our DFT code (PAW, 480 eV, dipole correction) relaxed up to 6 Å on each side of the interface, and the same atoms of each slab alone, for up to three pairs of endings. The values are those of the pair with the highest work of separation less the cost of its two cuts, which is the potential's less what the bare slabs gain in DFT. Band edges are those of the unstrained bulk crystals in HSE06, plus any spin–orbit shift from r²SCAN in VASP, lined up by the atoms' potentials in each slab's middle, and followed to the interface along any field there.", "check_against_measurements": {"summary": "The valence offsets were compared with published measurements on 103 pairs, whatever face was measured, and the conduction offsets on 40, many of them derived from measured gaps. They were 0.91 and 0.93 eV off (root mean square). Half of the valence offsets were within 0.38 eV, but 19 missed by over 1 eV, and the worst by 3.9 eV. Sorted afterwards, those with a face that is said to be made neutral by a partly filled plane, or with a warning of a field, did no better than predicting no change, and those with a gap of over 6 eV were about 1.2 eV off. The work and the dipole are unchecked. About a fifth of the library was added after this comparison: most of its magnets, ordered alloys and semimetals, every crystal of over 24 atoms, and those with Pr, Nd or a noble gas.", "properties": {"valence offset": {"bar": "missed, with a mean error in a change of 0.92 eV, against a bar of 0.35 and 1.76 for predicting no change", "least_change_taken_as_resolved": "0.95 eV"}, "conduction offset": {"bar": "missed, with a mean error in a change of 0.70 eV, against a bar of 0.35 and 1.42 for predicting no change", "least_change_taken_as_resolved": "0.95 eV"}}}, "known_limit": "Our DFT code often warns that a k-mesh, which is shifted off Γ, lacks the crystal's symmetry. For 107 bulk crystals with that warning, the HSE06 gaps were within 0.1 eV of VASP's. Its effect on the slabs is untested.", "warnings": ["Nothing tests how far the two crystals would react in time, or whether this interface could be grown. Other faces, endings or oxygen contents can give very different values."], "caution": "Some of these results are doubtful; see the notes after them.", "substrate": {"formula": "BaTiO3", "space_group": "R3m", "lattice_lengths_A": [5.654, 5.654, 6.944], "face": "(11-20)", "cells_in_the_ending": 1, "outer_planes_before_relaxing": "O, BaTiO at 1.4 Å, O₂ at 2.8 Å (the cut goes through a plane of O₂, and leaves it partly filled, with O)", "on_the_relaxed_bare_face": "each element's outermost atom lies at a depth of 0.0 Å for O, 1.0 Å for Ba and 1.2 Å for Ti", "hse06_gap_eV": 3.67, "r2scan_rvv10_gap_without_spin_orbit_coupling_eV": 2.6, "spin_orbit_coupling_included": true, "bare_ionisation_energy_eV": 7.01, "bare_electron_affinity_eV": 3.35}, "film": {"formula": "BAs", "space_group": "F-43m", "lattice_lengths_A": [4.78, 4.78, 4.78], "face": "(110)", "cells_in_the_ending": 1, "outer_planes_before_relaxing": "BAs, BAs at 1.7 Å", "on_the_relaxed_bare_face": "each element's outermost atom lies at a depth of 0.0 Å for As and 0.6 Å for B", "note": "The lattice lengths are the unstrained crystal's, and the bare levels the strained film's.", "hse06_gap_eV": 1.75, "r2scan_rvv10_gap_without_spin_orbit_coupling_eV": 1.34, "spin_orbit_coupling_included": true, "bare_ionisation_energy_eV": 5.22, "bare_electron_affinity_eV": 3.47}, "fit": "3 cells of BAs(110) on 2 of BaTiO₃(11-20), with [1-1-2] along [1-102], in 45.3 Å² and 154 atoms; the film is strained by −3.2% and −3.4% in the plane and +1.2% along its normal", "values": {"valence_offset_eV": 3.26, "conduction_offset_eV": 1.35, "work_of_separation_J_per_m2": 1.47, "shortest_distance_across_A": 1.43, "interface_dipole_eV": 1.47, "alignment": "staggered (type II), with the lower conduction edge in BaTiO₃ and the higher valence edge in BAs"}, "standard_errors": {"valence_offset_eV": 0.2, "conduction_offset_eV": 0.2, "interface_dipole_eV": 0.2}, "definitions": {"valence_offset_eV": "The film's valence edge less the substrate's.", "conduction_offset_eV": "The film's conduction edge less the substrate's.", "work_of_separation_J_per_m2": "The energy to part the interface into two relaxed slabs, with the film still strained.", "shortest_distance_across_A": "The shortest distance between an atom of the substrate and one of the film.", "interface_dipole_eV": "How far joining raises the film's levels against the substrate's, from where a common vacuum level puts them.", "standard_errors": "Rough allowances for tied endings, a field in a slab, charge in r²SCAN's bands or a semimetal's gap on the k-mesh. They aren't statistical, and leave out the method's own error."}, "search": ["the learned potential PET-MAD, with D3's dispersion, relaxed 32 placings, and has a work of separation of 1.66 J/m² for this one", "BaTiO₃ ends, before relaxing and in one cell of its face, in O, BaTiO at 1.4 Å, O₂ at 2.8 Å (the cut goes through a plane of O₂, and leaves it partly filled, with O)", "BAs ends, before relaxing and in one cell of its face, in BAs, BAs at 1.7 Å"], "other_endings": [], "bonding": "shortest distance across 1.43 Å (B–O, the film's atom first); contacts within 1.17 times their covalent radii and 0.7 Å of both atoms' shortest: B–O 4.4 per nm² at 1.43–1.45 Å, B–Ba 2.2 per nm² at 3.18 Å, As–Ba 4.4 per nm² at 3.19–3.20 Å", "structure": {"cell_A": [[0.015, 5.664, 0.0], [-8.003, 0.0, 0.0], [0.0, 0.0, 57.6]], "symbols": "O Ba Ti O O O Ba Ti O O O Ba Ti O O O Ba Ti O O O Ba Ti O O O Ba Ti O O O Ba Ti O O O Ba Ti O O O Ba Ti O O O Ba Ti O O O Ba Ti O O O Ba Ti O O O Ba Ti O O O Ba Ti O O B As B As B As B As B As B As B As B As B As B As B As B As B As B As B As B As B As B As B As B As B As B As B As B As B As B As B As B As B As B As B As B As B As B As B As B As B As B As B As B As B As B As", "substrate_atoms": 70, "positions_from_the_learned_potential_A": [[-2.03, 4.23, 7.15], [-0.0, 5.64, 8.18], [-2.0, 3.03, 8.4], [-0.04, 2.67, 8.32], [-2.03, 4.16, 9.81], [-2.04, 1.24, 9.66], [0.0, 2.82, 11.18], [-1.94, 0.08, 11.12], [-0.06, 5.61, 11.12], [-2.04, 1.34, 12.54], [-2.03, 4.17, 12.58], [0.01, 5.66, 13.97], [-1.95, 2.89, 13.97], [-0.06, 2.77, 13.97], [-2.03, 4.17, 15.37], [-2.04, 1.34, 15.4], [0.0, 2.83, 16.8], [-1.96, 0.05, 16.8], [-0.05, 5.6, 16.8], [-2.04, 1.34, 18.2], [-2.03, 4.17, 18.23], [0.01, 5.66, 19.63], [-1.95, 2.89, 19.63], [-0.06, 2.77, 19.63], [-2.03, 4.18, 21.06], [-2.04, 1.35, 21.13], [-8.0, 2.81, 22.39], [-1.98, 0.03, 22.46], [-0.08, 5.61, 22.49], [-2.11, 1.27, 24.0], [-2.08, 4.19, 23.93], [-7.97, 5.64, 25.23], [-1.89, 2.86, 25.18], [-0.06, 2.75, 25.05], [-1.71, 3.83, 26.76], [-6.03, 4.23, 7.15], [-4.01, 5.64, 8.18], [-6.0, 3.03, 8.4], [-4.04, 2.67, 8.32], [-6.03, 4.16, 9.81], [-6.05, 1.24, 9.66], [-4.0, 2.82, 11.18], [-5.95, 0.08, 11.12], [-4.06, 5.61, 11.12], [-6.04, 1.34, 12.54], [-6.03, 4.17, 12.58], [-3.99, 5.66, 13.97], [-5.96, 2.89, 13.97], [-4.06, 2.77, 13.97], [-6.03, 4.17, 15.37], [-6.04, 1.34, 15.4], [-4.0, 2.83, 16.8], [-5.96, 0.05, 16.8], [-4.05, 5.6, 16.8], [-6.04, 1.34, 18.2], [-6.03, 4.17, 18.23], [-3.99, 5.66, 19.63], [-5.96, 2.89, 19.63], [-4.06, 2.77, 19.63], [-6.03, 4.19, 21.07], [-6.04, 1.34, 21.1], [-3.98, 2.79, 22.45], [-5.91, 5.62, 22.42], [-4.06, 5.59, 22.47], [-6.0, 1.35, 23.87], [-6.02, 4.26, 23.95], [-4.04, 5.55, 25.55], [-5.96, 2.69, 25.12], [-4.11, 2.79, 25.26], [-6.28, 1.57, 26.65], [-0.7, 1.62, 49.88], [-1.45, 3.38, 50.45], [-3.55, 0.44, 48.55], [-1.53, 0.45, 48.52], [-0.88, 1.38, 46.8], [-1.52, 3.29, 46.82], [-0.87, 4.21, 45.11], [-1.53, 0.45, 45.11], [-0.88, 1.37, 43.4], [-1.53, 3.28, 43.4], [-0.87, 4.21, 41.69], [-1.53, 0.45, 41.69], [-0.88, 1.37, 39.98], [-1.53, 3.28, 39.98], [-3.55, 0.43, 38.27], [-1.53, 0.45, 38.27], [-0.88, 1.37, 36.56], [-1.53, 3.28, 36.56], [-0.87, 4.21, 34.85], [-1.53, 0.45, 34.85], [-0.88, 1.37, 33.14], [-1.53, 3.28, 33.14], [-0.86, 4.23, 31.44], [-1.53, 0.47, 31.43], [-0.86, 1.44, 29.74], [-1.5, 3.35, 29.73], [-0.98, 4.27, 27.92], [-1.49, 0.63, 27.96], [-6.03, 5.4, 49.88], [-6.79, 1.49, 50.45], [-0.87, 4.21, 48.55], [-6.86, 4.23, 48.52], [-6.2, 5.15, 46.8], [-6.87, 1.4, 46.82], [-6.21, 2.32, 45.11], [-6.86, 4.23, 45.11], [-6.2, 5.15, 43.4], [-6.87, 1.4, 43.4], [-6.21, 2.32, 41.69], [-6.86, 4.23, 41.69], [-6.2, 5.15, 39.98], [-6.87, 1.4, 39.98], [-0.87, 4.21, 38.27], [-6.86, 4.23, 38.27], [-6.2, 5.15, 36.56], [-6.87, 1.4, 36.56], [-6.21, 2.32, 34.85], [-6.86, 4.23, 34.85], [-6.2, 5.15, 33.14], [-6.87, 1.4, 33.14], [-6.21, 2.3, 31.4], [-6.86, 4.22, 31.41], [-6.25, 5.09, 29.64], [-6.86, 1.36, 29.67], [-6.19, 2.25, 27.92], [-6.85, 4.2, 27.84], [-3.36, 3.51, 49.88], [-4.11, 5.27, 50.45], [-6.21, 2.32, 48.55], [-4.2, 2.34, 48.52], [-3.54, 3.27, 46.8], [-4.19, 5.18, 46.82], [-3.55, 0.43, 45.11], [-4.2, 2.34, 45.11], [-3.54, 3.26, 43.4], [-4.19, 5.17, 43.4], [-3.55, 0.43, 41.69], [-4.2, 2.34, 41.69], [-3.54, 3.26, 39.98], [-4.19, 5.17, 39.98], [-6.21, 2.32, 38.27], [-4.2, 2.34, 38.27], [-3.54, 3.26, 36.56], [-4.19, 5.17, 36.56], [-3.55, 0.43, 34.85], [-4.2, 2.34, 34.85], [-3.54, 3.26, 33.14], [-4.19, 5.17, 33.14], [-3.56, 0.44, 31.46], [-4.2, 2.34, 31.47], [-3.5, 3.29, 29.82], [-4.23, 5.15, 29.76], [-3.38, 0.7, 28.46], [-4.15, 2.45, 28.12]], "relaxed_positions_A": [[-2.03, 4.23, 7.15], [-0.0, 5.64, 8.18], [-2.0, 3.03, 8.4], [-0.04, 2.67, 8.32], [-2.03, 4.16, 9.81], [-2.04, 1.24, 9.66], [0.0, 2.82, 11.18], [-1.94, 0.08, 11.12], [-0.06, 5.61, 11.12], [-2.04, 1.34, 12.54], [-2.03, 4.17, 12.58], [0.01, 5.66, 13.97], [-1.95, 2.89, 13.97], [-0.06, 2.77, 13.97], [-2.03, 4.17, 15.37], [-2.04, 1.34, 15.4], [0.0, 2.83, 16.8], [-1.96, 0.05, 16.8], [-0.05, 5.6, 16.8], [-2.04, 1.34, 18.2], [-2.03, 4.17, 18.23], [0.01, 5.66, 19.63], [-1.95, 2.89, 19.63], [-0.06, 2.77, 19.63], [-2.03, 4.19, 21.04], [-2.04, 1.36, 21.1], [-8.0, 2.81, 22.39], [-1.97, 0.03, 22.47], [-0.07, 5.61, 22.48], [-2.08, 1.28, 23.97], [-2.07, 4.2, 23.9], [-7.96, 5.64, 25.25], [-1.89, 2.88, 25.17], [-0.05, 2.75, 25.03], [-1.7, 3.85, 26.74], [-6.03, 4.23, 7.15], [-4.01, 5.64, 8.18], [-6.0, 3.03, 8.4], [-4.04, 2.67, 8.32], [-6.03, 4.16, 9.81], [-6.05, 1.24, 9.66], [-4.0, 2.82, 11.18], [-5.95, 0.08, 11.12], [-4.06, 5.61, 11.12], [-6.04, 1.34, 12.54], [-6.03, 4.17, 12.58], [-3.99, 5.66, 13.97], [-5.96, 2.89, 13.97], [-4.06, 2.77, 13.97], [-6.03, 4.17, 15.37], [-6.04, 1.34, 15.4], [-4.0, 2.83, 16.8], [-5.96, 0.05, 16.8], [-4.05, 5.6, 16.8], [-6.04, 1.34, 18.2], [-6.03, 4.17, 18.23], [-3.99, 5.66, 19.63], [-5.96, 2.89, 19.63], [-4.06, 2.77, 19.63], [-6.03, 4.19, 21.06], [-6.04, 1.35, 21.08], [-3.98, 2.79, 22.45], [-5.91, 5.62, 22.41], [-4.05, 5.6, 22.47], [-6.0, 1.34, 23.86], [-6.02, 4.26, 23.95], [-4.03, 5.56, 25.5], [-5.97, 2.69, 25.11], [-4.09, 2.78, 25.2], [-6.27, 1.61, 26.66], [-0.74, 1.66, 49.92], [-1.49, 3.42, 50.49], [-3.59, 0.47, 48.59], [-1.57, 0.49, 48.56], [-0.92, 1.42, 46.83], [-1.57, 3.33, 46.86], [-0.91, 4.25, 45.14], [-1.57, 0.49, 45.14], [-0.92, 1.41, 43.43], [-1.57, 3.32, 43.43], [-0.91, 4.25, 41.72], [-1.57, 0.49, 41.72], [-0.92, 1.41, 40.01], [-1.57, 3.32, 40.01], [-3.59, 0.47, 38.3], [-1.57, 0.49, 38.3], [-0.92, 1.41, 36.59], [-1.57, 3.32, 36.59], [-0.91, 4.25, 34.88], [-1.57, 0.49, 34.88], [-0.92, 1.41, 33.17], [-1.57, 3.32, 33.17], [-0.89, 4.26, 31.46], [-1.57, 0.51, 31.46], [-0.9, 1.46, 29.76], [-1.53, 3.38, 29.74], [-1.0, 4.29, 27.9], [-1.54, 0.65, 27.96], [-6.07, 5.44, 49.92], [-6.83, 1.53, 50.49], [-0.91, 4.25, 48.59], [-6.9, 4.27, 48.56], [-6.24, 5.19, 46.83], [-6.91, 1.44, 46.86], [-6.25, 2.36, 45.14], [-6.9, 4.27, 45.14], [-6.24, 5.19, 43.43], [-6.91, 1.43, 43.43], [-6.25, 2.36, 41.72], [-6.9, 4.27, 41.72], [-6.24, 5.19, 40.01], [-6.91, 1.43, 40.01], [-0.91, 4.25, 38.3], [-6.9, 4.27, 38.3], [-6.24, 5.19, 36.59], [-6.91, 1.43, 36.59], [-6.25, 2.36, 34.88], [-6.9, 4.27, 34.88], [-6.24, 5.19, 33.17], [-6.91, 1.43, 33.17], [-6.25, 2.33, 31.43], [-6.89, 4.25, 31.45], [-6.28, 5.12, 29.68], [-6.9, 1.39, 29.69], [-6.18, 2.26, 27.95], [-6.87, 4.2, 27.88], [-3.41, 3.55, 49.92], [-4.16, 5.31, 50.49], [-6.25, 2.36, 48.59], [-4.24, 2.38, 48.56], [-3.58, 3.3, 46.83], [-4.23, 5.21, 46.86], [-3.59, 0.47, 45.14], [-4.24, 2.38, 45.14], [-3.58, 3.3, 43.43], [-4.23, 5.21, 43.43], [-3.59, 0.47, 41.72], [-4.24, 2.38, 41.72], [-3.58, 3.3, 40.01], [-4.23, 5.21, 40.01], [-6.25, 2.36, 38.3], [-4.24, 2.38, 38.3], [-3.58, 3.3, 36.59], [-4.23, 5.21, 36.59], [-3.59, 0.47, 34.88], [-4.24, 2.38, 34.88], [-3.58, 3.3, 33.17], [-4.23, 5.21, 33.17], [-3.59, 0.48, 31.5], [-4.24, 2.38, 31.5], [-3.53, 3.32, 29.86], [-4.26, 5.19, 29.8], [-3.42, 0.74, 28.51], [-4.16, 2.51, 28.11]], "largest_force_eV_per_A": 0.035}, "notes_on_the_results": {"warnings": ["The slab of BaTiO₃ carries a field, by which its levels are put 0.12 eV lower at the interface than in its middle. The values are less sure for that.", "BaTiO₃'s bare levels, and so the dipole, are those of its partly filled plane, and may be far from a real surface's. So may the line-up, where the crystals hardly bond.", "Alone, the slab of BAs has states deep in its gap, as a face that isn't fully reconstructed does. Its bare levels, the dipole and the work may therefore be far from a real surface's, and so may the line-up where the crystals hardly bond.", "In r²SCAN's narrower gaps the two crystals' bands overlap, so charge that passes between them may make the offsets too small.", "The joined cell has rearranged, moving an atom of O in BaTiO₃ by 2.6 Å, and another search could end elsewhere."]}, "run_times": ["structure search with the learned potential PET-MAD and D3 (154 atoms): 496 s on 16 vCPUs (AMD EPYC).", "r²SCAN+rVV10 potentials and edges of a bulk crystal in our DFT code, 2 runs (2 to 5 atoms): 4 to 8 s each on 16 vCPUs (AMD EPYC, Intel Xeon).", "HSE06 band edges of a bulk crystal in our DFT code, 2 runs (2 to 5 atoms): 6 to 8 s each on 16 vCPUs (AMD EPYC, Intel Xeon).", "r²SCAN+rVV10 relaxation of a slab in our DFT code, 3 runs (70 to 154 atoms): 62 to 761 s each on 16 vCPUs (Intel Xeon).", "r²SCAN+rVV10 single point of a slab in our DFT code, 3 runs (70 to 154 atoms): 104 to 400 s each on 16 vCPUs (Intel Xeon)."]}